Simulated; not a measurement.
{"reaction": "W(NH2)Br4 + NH3 → W(NH2)2Br3 + HBr", "what": "Protolysis in the gas: the NH2 of NH3 takes the place of Br on W, and that leaves with its H.", "about": "One reaction of two uncharged molecules in the gas. The first is a precursor for atomic layer or chemical vapour deposition, a fragment of one or the product of its earlier exchanges, and the other a co-reactant, etchant, by-product or radical that it may meet. Such reactions run where doses overlap, and are only analogues of those on a surface. The reaction was listed by rule, so the same pair may react faster in another way, and its molecules may never have been made. Each is taken as a monomer, though some, such as BH3 and many of Al's, dimerise. Formulas show which atoms are joined, and no multiple bonds.", "method": {"program": "PySCF 2.15.1, in Gaussian basis sets with density fitting. Elements beyond Kr have scalar-relativistic core potentials, and lighter ones no relativity.", "search": "The learned potential OrbMol-v2 searched each molecule's shapes, conformers and spins. It sought the path from random guesses with the bonds half made, and by drawing the free molecules together, and followed each saddle down on both sides. Isomers of one complex are taken to interconvert freely.", "structures": "The lowest few forms of each molecule and the lowest path's saddles were relaxed in ωB97X-D3(BJ), in def2-TZVP with def2-SVP on C and H. So were that path's intermediates, and the reactants' complex and the deepest one where the potential binds them by over 34 kJ/mol, in one whole spin. That functional also gave the harmonic vibrations (by finite differences), the dipoles, the Mayer bond orders and the Hirshfeld charges, whose free atoms are spherical, spin-restricted Hartree–Fock ones.", "energies": "Single points on those structures in def2-TZVPD, with no counterpoise correction. ωB97M-V is the main method, and each molecule has the spin that is lowest in it. Open shells are unrestricted, and so is a singlet saddle, pair's complex or molecule with a partly filled d shell, where ωB97X-D3(BJ) finds that lower. Those states were tested for stability only in that functional, from which the others start. The d⁰ molecules of Cr, Ru and Os were tested too, unless a doubt says otherwise, but are taken as open shells only where all four functionals prefer that by 8 kJ/mol or more, since exact exchange favours it. Other singlet molecules are restricted and untested. r²SCAN has no exact exchange, and usually puts barriers too low. Spin–orbit coupling is left out, but for the levels of free O, OH and halogen atoms, which are from separate first-order PBE0 runs in our DFT code.", "CCSD(T)": "On restricted Hartree–Fock orbitals with a frozen core, in def2-TZVPP, plus MP2's change on going to def2-QZVPP. It isn't extrapolated to a complete basis. Transition metals' outer s and p shells, and the d shells of Ga to Br and In to I, are correlated in these valence bases with no counterpoise correction, which overbinds their saddles and complexes (by up to 26 kJ/mol, or 39%, in a few tests in MP2).", "thermal_terms": "Ideal gases at 1 bar, of rigid rotors with unscaled harmonic vibrations, each in one conformer. The entropy of modes under about 100 cm⁻¹ is damped by Grimme's formula. All the methods share these terms."}, "known_errors": ["Against measurements on small molecules, ωB97M-V missed three of our five marks. Its reaction enthalpies are off by 7 kJ/mol on average (8%) in 27 cases with no transition metal, which passed, and by 20 (24%) in 14 with one, which missed. Its 16 rates of abstraction are off threefold on average, which passed. Its 12 other rates are off twentyfold, and their changes between like cases by 106%, which missed. The worst are its only two of transition metals: Ti(NMe2)4 with NH3 is ten million times too slow, for no known reason, and Fe(CO)4 with H2, which changes spin, 20,000 times too fast. Its 20 activation energies are off by 7 kJ/mol (42%), which missed. In that order CCSD(T), which lacks that Ti case, is off by 6%, 16%, elevenfold, eightfold and 21%. Four more cases have no calculated rate. Nearly all the rates are of silanes and germanes, and none is of Mo, W, Ru, Rh or Ir, nor of an exchange between centres, a silylation, an addition to an oxo or a transfer of O.", "In 47 random cases with a rate, most of them small, a separate search from other random starts gave one over ten times higher in 1 (2%), by 300,000 times, and over ten times lower in 2.", "DFT refines only the potential's lowest saddle for a stage, unless that fails. "], "molecules": {"W(NH2)Br4": {"spin": "doublet", "reacting_bonds": ["W–Br 2.40 Å, order 1.15"], "charges_e": ["W +0.46"], "dipole_D": 2.2, "symmetry_number": 2}, "NH3": {"spin": "singlet", "reacting_bonds": ["H–N 1.01 Å, order 1.00"], "dipole_D": 1.7, "symmetry_number": 3}, "W(NH2)2Br3": {"spin": "doublet", "reacting_bonds": ["W–N 1.93 Å, order 1.29"], "charges_e": ["W +0.51"], "dipole_D": 1.71, "symmetry_number": 2}, "HBr": {"spin": "singlet", "reacting_bonds": ["H–Br 1.42 Å, order 0.99"], "dipole_D": 0.95, "symmetry_number": 1}}, "reaction_enthalpy_at_298_K_kJ_mol": {"ωB97M-V": 9.1, "PW6B95-D3(BJ)": 22.3, "PBE0-D3(BJ)": 20.2, "r²SCAN-D4": 19.3, "CCSD(T)": 11.4, "range": "13.2 kJ/mol, 80% of their mean size", "signs": "agree"}, "of_which_zero_point_kJ_mol": -6.4, "reaction_entropy_at_298_K_J_mol_K": -8.1, "ωB97M-V_reaction_free_energy_at_1_bar_kJ_mol": {"100 °C": 11.9, "200 °C": 12.0, "300 °C": 12.0, "400 °C": 11.7}, "paths": [{"whole_spin": "doublet", "tries": 288, "path": "The lowest found, which DFT didn't confirm whole, so it has no rate. A lower one may exist.", "stages": [{"no_saddle_in_DFT": "The potential has one between the reactants' complex and the products' complex. DFT converged one from it, but its descents didn't reach those minima.", "electronic_energy_of_the_potentials_saddle_over_the_free_reactants_kJ_mol": {"ωB97M-V": 28.1, "PW6B95-D3(BJ)": 38.8, "PBE0-D3(BJ)": 19.9, "r²SCAN-D4": 19.0, "range": "19.8 kJ/mol, 75% of their mean size", "signs": "agree"}}], "lowest_complexes_found": [{"what": "the reactants' complex", "enthalpy_over_the_free_reactants_at_298_K_kJ_mol": {"ωB97M-V": -105.4, "PW6B95-D3(BJ)": -98.3, "PBE0-D3(BJ)": -102.3, "r²SCAN-D4": -97.2, "range": "8.2 kJ/mol, 8% of their mean size", "signs": "agree"}, "entropy_at_298_K_J_mol_K": -146.9, "parting": ["W–Br 2.46 Å, order 1.03", "H–N 1.02 Å, order 0.95"], "forming": ["W–N 2.31 Å, order 0.45", "H–Br 2.73 Å, order 0.00"], "charge_on_the_first_reactants_atoms_e": -0.24, "spin_on_them": 0.98}]}], "doubts": ["An open 5d shell has strong spin–orbit coupling, which is left out, and can move these energies by tens of kJ/mol."], "run_times": ["search over shapes, conformers and spins, with the learned potential OrbMol-v2, 4 runs (2 to 10 atoms): 12 to 39 s each on 4 vCPUs (AMD EPYC).", "ωB97X-D3(BJ) relaxations and vibrations, and single points in four functionals, in PySCF (8 atoms): 6,480 s on 16 vCPUs (Intel Xeon).", "ωB97X-D3(BJ) relaxations and vibrations, and single points in four functionals, in PySCF, 2 runs (2 to 4 atoms): 10 to 16 s each on 4 vCPUs (AMD EPYC).", "ωB97X-D3(BJ) relaxations and vibrations, and single points in four functionals, in PySCF (10 atoms): 5,583 s on 8 vCPUs (AMD EPYC).", "search for a reaction's path, with the learned potential OrbMol-v2, 2 runs (12 atoms): 418 to 557 s each on 16 vCPUs (AMD EPYC).", "ωB97X-D3(BJ) saddle search and vibrations, and single points in four functionals, in PySCF (12 atoms): 24,031 s on 16 vCPUs (AMD EPYC).", "ωB97X-D3(BJ) relaxation of a complex, its vibrations, and single points in four functionals, in PySCF (12 atoms): 2,918 s on 16 vCPUs (AMD EPYC).", "CCSD(T) in a triple-zeta basis, and MP2 in that and a quadruple-zeta one, in PySCF, 2 runs (8 to 10 atoms): 9,514 to 12,801 s each on 32 vCPUs (AMD EPYC).", "CCSD(T) in a triple-zeta basis, and MP2 in that and a quadruple-zeta one, in PySCF, 2 runs (2 to 4 atoms): 6 to 8 s each on 4 vCPUs (AMD EPYC)."]}